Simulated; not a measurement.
{"material": "amorphous Al₄₃Y₂₇Si₁₆Ta₁₄ oxide", "family": "silicate, aluminate and oxynitride glasses", "design": {"Al": 43, "Mg": 0, "Sr": 0, "La": 0, "Y": 27, "Sc": 0, "Ta": 14, "Ti": 0, "nitrogen": 0}, "nominal_atomic_percent": {"Al": 15.81, "Y": 9.93, "Si": 5.88, "Ta": 5.15, "O": 63.23}, "method": "One small cell of this glass, which a learned potential quenched from the melt. r²SCAN in the DFT code relaxed the atoms without spin, in a cell whose volume the potential had set, and HSE06 was run on the result. A gap lies between a cell's highest filled and lowest empty levels at Γ, so tail and defect states count. The formation energy is from the elements' crystals and O₂ and N₂ molecules, with no correction. The quench is many orders of magnitude faster than any real melt's, and the glass has no hydrogen or pores, so a deposited film may be denser or lighter. This composition may crystallise or unmix when it is really melted.", "check_against_measurements": "None of these values has been checked against measurements.", "atoms_in_the_cell": {"Al": 12, "O": 50, "Si": 5, "Ta": 4, "Y": 8}, "shows_crystalline_order": false, "formation_energy_ev_per_atom": -3.267, "r2scan_gap_ev": 3.954, "hse06_gap_ev": 5.142, "relaxation": {"converged": true, "steps": 7, "energy_change_ev": -0.159, "largest_force_left_ev_per_angstrom": 0.033}, "structure_from_the_learned_potential": {"cubic_cell_side_angstrom": 10.104, "positions_angstrom": {"Al": [[3.037, 9.508, 2.549], [4.727, 4.499, 4.004], [6.341, 2.929, 9.374], [1.385, 9.829, 5.243], [8.898, 6.814, 2.916], [8.472, 8.087, 8.576], [8.822, 0.001, 3.304], [9.678, 2.929, 9.073], [0.019, 4.087, 6.205], [1.138, 1.548, 1.278], [8.334, 5.487, 10.041], [0.32, 7.159, 6.59]], "O": [[3.314, 7.78, 2.472], [9.669, 0.864, 1.891], [0.828, 5.506, 6.804], [9.783, 4.645, 9.402], [2.54, 3.815, 8.291], [5.196, 8.918, 9.008], [5.409, 2.313, 0.778], [8.853, 6.522, 1.219], [4.871, 9.809, 6.471], [0.968, 1.893, 9.588], [7.117, 4.289, 0.335], [1.262, 0.575, 6.795], [6.021, 7.95, 1.535], [7.916, 9.034, 7.201], [3.416, 0.708, 8.534], [0.087, 7.636, 8.322], [7.33, 6.933, 3.72], [5.848, 7.105, 6.591], [7.547, 9.62, 4.757], [2.816, 9.897, 4.248], [3.575, 5.206, 5.203], [7.069, 1.918, 5.561], [5.428, 4.092, 8.25], [3.404, 2.536, 6.438], [1.841, 9.961, 1.369], [2.614, 5.204, 2.504], [9.937, 0.382, 4.685], [4.472, 0.46, 2.249], [4.68, 2.834, 3.348], [1.553, 8.13, 5.814], [7.528, 3.635, 3.589], [5.982, 1.247, 8.553], [7.586, 6.602, 8.874], [8.342, 9.171, 9.926], [0.187, 3.266, 1.844], [7.239, 0.702, 2.568], [2.677, 2.393, 1.743], [5.133, 5.817, 2.973], [3.575, 6.152, 7.593], [0.064, 2.713, 7.364], [0.948, 3.464, 4.81], [8.117, 2.244, 9.459], [9.415, 8.481, 2.908], [10.096, 5.694, 3.52], [3.733, 6.111, 0.231], [8.407, 4.144, 6.025], [5.355, 8.254, 4.198], [1.449, 6.898, 0.81], [8.898, 7.124, 5.758], [5.737, 4.15, 5.472]], "Si": [[4.901, 0.129, 8.051], [4.26, 2.101, 1.936], [2.879, 6.534, 1.532], [7.229, 3.503, 5.159], [5.854, 7.237, 2.947]], "Ta": [[2.14, 1.893, 7.829], [4.038, 4.298, 6.941], [1.079, 4.274, 3.146], [7.233, 7.927, 5.609]], "Y": [[6.415, 9.893, 0.617], [5.36, 6.675, 8.963], [0.084, 8.665, 0.882], [8.03, 2.659, 1.778], [1.631, 5.779, 8.944], [3.761, 7.535, 5.668], [5.532, 0.591, 4.453], [8.739, 0.858, 6.462]]}}, "structure_relaxed_by_dft": {"cubic_cell_side_angstrom": 10.104, "positions_angstrom": {"Al": [[3.039, 9.502, 2.552], [4.714, 4.489, 3.996], [6.355, 2.916, 9.361], [1.39, 9.794, 5.25], [8.87, 6.856, 2.863], [8.448, 8.094, 8.58], [8.84, 0.031, 3.278], [9.668, 2.91, 9.054], [0.007, 4.082, 6.214], [1.169, 1.567, 1.277], [8.313, 5.483, 10.008], [0.295, 7.143, 6.611]], "O": [[3.305, 7.773, 2.471], [9.687, 0.944, 1.906], [0.811, 5.498, 6.829], [9.769, 4.626, 9.388], [2.559, 3.807, 8.306], [5.202, 8.902, 8.996], [5.477, 2.262, 0.787], [8.833, 6.512, 1.188], [4.878, 9.838, 6.466], [0.966, 1.89, 9.584], [7.074, 4.309, 0.285], [1.29, 0.523, 6.814], [6.059, 7.958, 1.555], [7.877, 9.024, 7.199], [3.439, 0.721, 8.547], [0.074, 7.643, 8.342], [7.346, 6.952, 3.743], [5.826, 7.119, 6.596], [7.545, 9.633, 4.776], [2.822, 9.858, 4.258], [3.554, 5.178, 5.203], [7.063, 1.943, 5.537], [5.417, 4.057, 8.211], [3.361, 2.512, 6.45], [1.844, 9.966, 1.377], [2.625, 5.198, 2.534], [9.945, 0.363, 4.688], [4.485, 0.444, 2.259], [4.693, 2.829, 3.319], [1.537, 8.092, 5.814], [7.568, 3.699, 3.604], [5.989, 1.237, 8.54], [7.568, 6.616, 8.863], [8.354, 9.192, 9.923], [0.212, 3.358, 1.845], [7.256, 0.725, 2.588], [2.734, 2.384, 1.648], [5.179, 5.814, 2.997], [3.558, 6.133, 7.598], [0.078, 2.689, 7.35], [0.906, 3.495, 4.785], [8.125, 2.232, 9.488], [9.401, 8.516, 2.834], [10.066, 5.782, 3.556], [3.745, 6.091, 0.256], [8.388, 4.151, 6.082], [5.367, 8.254, 4.217], [1.448, 6.868, 0.827], [8.863, 7.1, 5.801], [5.722, 4.153, 5.467]], "Si": [[4.924, 0.116, 8.045], [4.292, 2.08, 1.909], [2.878, 6.52, 1.546], [7.229, 3.537, 5.165], [5.877, 7.251, 2.972]], "Ta": [[2.134, 1.852, 7.841], [4.007, 4.279, 6.963], [1.025, 4.375, 3.161], [7.217, 7.93, 5.619]], "Y": [[6.435, 9.905, 0.623], [5.363, 6.642, 8.972], [0.118, 8.668, 0.832], [8.039, 2.694, 1.797], [1.634, 5.74, 8.972], [3.744, 7.475, 5.641], [5.553, 0.592, 4.427], [8.701, 0.834, 6.443]]}}, "run_times": ["a learned potential's quench at 7 K/ps in LAMMPS, 4 melts to a run, 4 runs (397 to 402 atoms): 2,937 to 3,969 s each on 4 vCPUs (AMD EPYC, Intel Xeon).", "a learned potential's quench of 6 small cells in LAMMPS (79 atoms): 187 s on 4 vCPUs (AMD EPYC).", "r²SCAN relaxation, 6 runs (79 to 81 atoms): 34 to 98 s each on 16 vCPUs (Intel Xeon).", "r²SCAN single point, 6 runs (79 to 81 atoms): 11 to 17 s each on 16 vCPUs (Intel Xeon).", "HSE06 single point, 6 runs (79 to 81 atoms): 19 to 41 s each on 16 vCPUs (Intel Xeon)."]}